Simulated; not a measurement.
{"reaction": "Rh(CH2CHCH2)(CO) + H2S → RhH(CH2CHCH2)(SH)(CO)", "what": "Oxidative addition in the gas: the metal inserts into the S–H bond of H2S.", "abbreviations": {"CH2CHCH2": "allyl"}, "about": "One reaction of two uncharged molecules in the gas. The first is a precursor for atomic layer or chemical vapour deposition, a fragment of one or the product of its earlier exchanges, and the other a co-reactant, etchant, by-product or radical that it may meet. Such reactions run where doses overlap, and are only analogues of those on a surface. The reaction was listed by rule, so the same pair may react faster in another way, and its molecules may never have been made. Each is taken as a monomer, though some, such as BH3 and many of Al's, dimerise. Formulas show which atoms are joined, and no multiple bonds.", "method": {"program": "PySCF 2.15.1, in Gaussian basis sets with density fitting. Elements beyond Kr have scalar-relativistic core potentials, and lighter ones no relativity.", "search": "The learned potential OrbMol-v2 searched each molecule's shapes, conformers and spins. It sought the path from random guesses with the bonds half made, and by drawing the free molecules together, and followed each saddle down on both sides. Isomers of one complex are taken to interconvert freely.", "structures": "The lowest few forms of each molecule and the lowest path's saddles were relaxed in ωB97X-D3(BJ), in def2-TZVP with def2-SVP on C and H. So were that path's intermediates, and the reactants' complex and the deepest one where the potential binds them by over 34 kJ/mol, in one whole spin. That functional also gave the harmonic vibrations (by finite differences), the dipoles, the Mayer bond orders and the Hirshfeld charges, whose free atoms are spherical, spin-restricted Hartree–Fock ones.", "energies": "Single points on those structures in def2-TZVPD, with no counterpoise correction. ωB97M-V is the main method, and each molecule has the spin that is lowest in it. Open shells are unrestricted, and so is a singlet saddle, pair's complex or molecule with a partly filled d shell, where ωB97X-D3(BJ) finds that lower. Those states were tested for stability only in that functional, from which the others start. The d⁰ molecules of Cr, Ru and Os were tested too, unless a doubt says otherwise, but are taken as open shells only where all four functionals prefer that by 8 kJ/mol or more, since exact exchange favours it. Other singlet molecules are restricted and untested. r²SCAN has no exact exchange, and usually puts barriers too low. Spin–orbit coupling is left out, but for the levels of free O, OH and halogen atoms, which are from separate first-order PBE0 runs in our DFT code.", "CCSD(T)": "On restricted Hartree–Fock orbitals with a frozen core, in def2-TZVPP, plus MP2's change on going to def2-QZVPP. It isn't extrapolated to a complete basis. Transition metals' outer s and p shells, and the d shells of Ga to Br and In to I, are correlated in these valence bases with no counterpoise correction, which overbinds their saddles and complexes (by up to 26 kJ/mol, or 39%, in a few tests in MP2).", "thermal_terms": "Ideal gases at 1 bar, of rigid rotors with unscaled harmonic vibrations, each in one conformer. The entropy of modes under about 100 cm⁻¹ is damped by Grimme's formula. All the methods share these terms.", "rates": "Transition-state theory from the free reactants over each saddle, with Eckart's tunnelling. That is in series with their meeting, as hard spheres 5 Å across, and with the products' parting, by detailed balance with such a meeting (or for a single product, with its falling apart at kT/h). They're forward rates, in the limit of high pressure, with any complex in a steady state. An error of 10 kJ/mol changes one eightfold at 300 °C. The shared entropies' error can be tenfold too, and isn't in the spread."}, "known_errors": ["Against measurements on small molecules, ωB97M-V missed three of our five marks. Its reaction enthalpies are off by 7 kJ/mol on average (8%) in 27 cases with no transition metal, which passed, and by 20 (24%) in 14 with one, which missed. Its 16 rates of abstraction are off threefold on average, which passed. Its 12 other rates are off twentyfold, and their changes between like cases by 106%, which missed. The worst are its only two of transition metals: Ti(NMe2)4 with NH3 is ten million times too slow, for no known reason, and Fe(CO)4 with H2, which changes spin, 20,000 times too fast. Its 20 activation energies are off by 7 kJ/mol (42%), which missed. In that order CCSD(T), which lacks that Ti case, is off by 6%, 16%, elevenfold, eightfold and 21%. Four more cases have no calculated rate. Nearly all the rates are of silanes and germanes, and none is of Mo, W, Ru, Rh or Ir, nor of an exchange between centres, a silylation, an addition to an oxo or a transfer of O.", "In 47 random cases with a rate, most of them small, a separate search from other random starts gave one over ten times higher in 1 (2%), by 300,000 times, and over ten times lower in 2.", "DFT refines only the potential's lowest saddle for a stage, unless that fails. "], "molecules": {"Rh(CH2CHCH2)(CO)": {"spin": "singlet", "charges_e": ["Rh +0.19"], "dipole_D": 1.87, "symmetry_number": 1}, "H2S": {"spin": "singlet", "reacting_bonds": ["S–H 1.34 Å, order 0.99"], "charges_e": ["S -0.13"], "dipole_D": 1.16, "symmetry_number": 2}, "RhH(CH2CHCH2)(SH)(CO)": {"spin": "singlet", "reacting_bonds": ["Rh–S 2.29 Å, order 0.99", "Rh–H 1.50 Å, order 0.92"], "charges_e": ["Rh +0.31"], "dipole_D": 3.81, "symmetry_number": 1}}, "the_parted_bond_in_the_product": "S–H 2.82 Å, order 0.04", "reaction_enthalpy_at_298_K_kJ_mol": {"ωB97M-V": -89.2, "PW6B95-D3(BJ)": -82.2, "PBE0-D3(BJ)": -95.9, "r²SCAN-D4": -116.4, "CCSD(T)": -94.4, "range": "34.2 kJ/mol, 36% of their mean size", "signs": "agree"}, "of_which_zero_point_kJ_mol": 9.3, "reaction_entropy_at_298_K_J_mol_K": -154.9, "ωB97M-V_reaction_free_energy_at_1_bar_kJ_mol": {"100 °C": -31.2, "200 °C": -15.7, "300 °C": -0.4, "400 °C": 14.7}, "paths": [{"whole_spin": "singlet", "tries": 88, "path": "The lowest found. A lower one may exist.", "stages": [{"saddle_between": "an intermediate with both the old and the new bonds and the product, by descents in DFT", "imaginary_mode_cm-1": "588i", "enthalpy_over_the_free_reactants_at_298_K_kJ_mol": {"ωB97M-V": -80.1, "PW6B95-D3(BJ)": -78.2, "PBE0-D3(BJ)": -93.0, "r²SCAN-D4": -111.8, "CCSD(T)": -91.9, "range": "33.6 kJ/mol, 37% of their mean size", "signs": "agree"}, "of_which_zero_point_kJ_mol": 4.3, "entropy_at_298_K_J_mol_K": -160.7, "parting": ["S–H 1.87 Å, order 0.32"], "forming": ["Rh–S 2.31 Å, order 0.80", "Rh–H 1.56 Å, order 0.68"], "charge_on_the_first_reactants_atoms_e": 0.16, "structure_Å": "Rh 0.00 0.00 0.00; C -0.63 -1.92 -0.75; H -1.13 -2.65 -0.11; H -1.19 -1.61 -1.65; C 0.79 -1.86 -0.76; H 1.36 -2.45 -0.04; C 1.42 -0.78 -1.43; H 2.49 -0.63 -1.33; H 0.98 -0.41 -2.37; C 0.88 1.62 0.46; O 1.41 2.58 0.77; S -1.94 0.29 1.22; H -1.70 1.44 1.88; H -0.21 -0.35 1.50"}], "lowest_complexes_found": [{"what": "the reactants' complex", "enthalpy_over_the_free_reactants_at_298_K_kJ_mol": {"ωB97M-V": -107.3, "PW6B95-D3(BJ)": -104.4, "PBE0-D3(BJ)": -115.6, "r²SCAN-D4": -120.1, "range": "15.7 kJ/mol, 14% of their mean size", "signs": "agree"}, "entropy_at_298_K_J_mol_K": -148.4, "parting": ["S–H 1.35 Å, order 0.95"], "forming": ["Rh–S 2.32 Å, order 0.56", "Rh–H 2.99 Å, order 0.00"], "charge_on_the_first_reactants_atoms_e": -0.16}]}], "rates": {"°C": [100, 200, 300, 400], "log10_rate_constant_cm3_per_molecule_and_s": {"ωB97M-V": [-9.4, -9.3, -9.3, -9.3], "PW6B95-D3(BJ)": [-9.4, -9.3, -9.3, -9.3], "PBE0-D3(BJ)": [-9.4, -9.3, -9.3, -9.3], "r²SCAN-D4": [-9.4, -9.3, -9.3, -9.3], "CCSD(T)": [-9.4, -9.3, -9.3, -9.3], "range": [0.0, 0.0, 0.0, 0.0]}, "ωB97M-V_log10_chance_per_collision": [0.0, 0.0, 0.0, 0.0], "ωB97M-V_limited_at_300_°C_by": "the reactants' meeting, so this is only a ceiling, and the need to line up can make the real rate far lower", "ωB97M-V_tunnelling_factor_at_the_highest_saddle": [1.0, 1.0, 1.0, 1.0]}, "doubts": ["A single product has to lose its energy in collisions, so at a reactor's low pressure the rate can be far lower, or the product may fall apart in another way.", "Some of these results are doubtful; see the notes after them."], "notes_on_the_results": {"doubts": ["In DFT the singlet path stops at an intermediate, and the rest of the way wasn't followed, so a higher saddle may have been missed.", "Its highest saddle lies below the free reactants in electronic energy, where transition-state theory overstates the rate. No barrier was sought on the way into the complex before it."]}, "run_times": ["search over shapes, conformers and spins, with the learned potential OrbMol-v2, 3 runs (3 to 14 atoms): 6 to 77 s each on 4 vCPUs (AMD EPYC, Intel Xeon).", "ωB97X-D3(BJ) relaxations and vibrations, and single points in four functionals, in PySCF, 2 runs (11 to 14 atoms): 436 to 932 s each on 8 vCPUs (AMD EPYC).", "ωB97X-D3(BJ) relaxations and vibrations, and single points in four functionals, in PySCF (3 atoms): 7 s on 4 vCPUs (Intel Xeon).", "search for a reaction's path, with the learned potential OrbMol-v2 (14 atoms): 281 s on 16 vCPUs (AMD EPYC).", "ωB97X-D3(BJ) saddle search and vibrations, and single points in four functionals, in PySCF (14 atoms): 1,362 s on 8 vCPUs (Intel Xeon).", "ωB97X-D3(BJ) relaxation of a complex, its vibrations, and single points in four functionals, in PySCF (14 atoms): 538 s on 8 vCPUs (AMD EPYC).", "CCSD(T) in a triple-zeta basis, and MP2 in that and a quadruple-zeta one, in PySCF, 3 runs (11 to 14 atoms): 1,303 to 4,247 s each on 16 vCPUs (AMD EPYC).", "CCSD(T) in a triple-zeta basis, and MP2 in that and a quadruple-zeta one, in PySCF (3 atoms): 4 s on 4 vCPUs (AMD EPYC)."]}